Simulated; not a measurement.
{"material": "Pm-3m YZn(110) on I4₁/amd SrCu₂O₂(100)", "family": "metals on semiconductors and insulators", "design": {"substrate": "SrCu2O2", "film": "YZn", "fit": 1}, "method": "One abrupt interface between two stoichiometric slabs in vacuum, at 0 K, with the film strained to the substrate. Indices are on the axes of each space group's standard setting. Each crystal was relaxed beforehand in r²SCAN+rVV10 in VASP. The learned potential PET-MAD ranked its faces and endings, and with D3 chose the arrangement, and but for magnetic metals and some other magnets set the film's thinning and inner displacements and each slab's far face, which DFT holds as they are. r²SCAN+rVV10 in our DFT code (PAW, 480 eV, dipole correction) relaxed up to 6 Å on each side of the interface, and the same atoms of each slab alone, for up to three pairs of endings. The values are those of the pair with the highest work of separation less the cost of its two cuts, which is the potential's less what the bare slabs gain in DFT. Band edges are those of the unstrained bulk crystals in HSE06, plus any spin–orbit shift from r²SCAN in VASP, lined up by the atoms' potentials in each slab's middle, and followed to the interface along any field there.", "check_against_measurements": {"summary": "The barriers were compared with published measurements on 249 pairs, whatever face was measured and with a pair's two barriers related by its measured gap, and were 0.45 eV off for electrons and 0.53 for holes (root mean square), with the largest misses on wide gaps. Their differences between two substrates under one metal beat predicting none, though for electrons only narrowly without the gaps of over 5 eV, but those between two metals on one substrate didn't: they were 0.44 eV off against 0.38, though 70% of those measured at 0.2 eV or more had the right sign. The works were compared with those of 62 pairs, mostly from liquid drops on ceramics or glass and then raised by 28% (the median by which the solid metals' calculated surface energies exceed their liquids' measured surface tensions), and were 0.76 J/m² too high on average, most of all on nitrides, SiC and diamond, and their differences were worse than predicting none (1.04 against 0.54 J/m²). The dipole is unchecked. Where two metals' barriers were calculated to differ by 0.65 eV or more, the measured difference was typically a third of that, so a ranking of metals is the calculation's, and may not hold in real contacts. The 25 electron barriers that were calculated at 0.6 eV or less, with 1.5 eV or more for holes, were 0.5 eV too low on average. About a fifth of the library was added after this comparison: most of its magnets, ordered alloys and semimetals, every crystal of over 24 atoms, and those with Pr, Nd or a noble gas. Eleven electron barriers with those metals, seven of them Cr's, were then 0.77 eV off, or 0.43 without Cr on BN, which was 2.2 eV too low. Three more were stopped unfinished.", "properties": {"electron barrier": {"bar": "missed, with an error in a change of substrate of 0.63 eV, against a bar of 0.40 and 1.31 for predicting no change", "least_change_taken_as_resolved": "0.65 eV"}, "hole barrier": {"bar": "missed, with an error in a change of substrate of 0.80 eV, against a bar of 0.40 and 1.71 for predicting no change", "least_change_taken_as_resolved": "0.8 eV"}}, "failed": {"a barrier's change between two metals on one substrate": "an error of 0.44 eV, against a bar of 0.40 and 0.38 for predicting no change", "work of separation": "an error in a change of 1.04 J/m², against a bar of 0.45 and 0.54 for predicting no change"}}, "known_limit": "Against measurements of liquid metals on crystals with a gap, this method's works of separation did worse than predicting no change. They are those of ideal, clean faces, and can be many times the measured ones, above all on diamond, SiC and nitrides. Our DFT code often warns that a k-mesh, which is shifted off Γ, lacks the crystal's symmetry. For 107 bulk crystals with that warning, the HSE06 gaps were within 0.1 eV of VASP's. Its effect on the slabs is untested.", "warnings": ["Nothing tests how far the two crystals would react in time, or whether this interface could be grown. Other faces, endings or oxygen contents can give very different values."], "caution": "Some of these results are doubtful; see the notes after them.", "substrate": {"formula": "SrCu2O2", "space_group": "I4_1/amd", "lattice_lengths_A": [5.418, 5.418, 9.833], "face": "(100)", "cells_in_the_ending": 1, "outer_planes_before_relaxing": "Cu, Sr₂Cu₂O₄ at 1.4 Å, Cu₂ at 2.7 Å (the cut goes through a plane of Cu₂, and leaves it partly filled, with Cu)", "on_the_relaxed_bare_face": "each element's outermost atom lies at a depth of 0.0 Å for Cu, 0.4 Å for O and 0.5 Å for Sr", "hse06_gap_eV": 3.09, "r2scan_rvv10_gap_without_spin_orbit_coupling_eV": 2.03, "spin_orbit_coupling_included": true, "bare_ionisation_energy_eV": 4.73, "bare_electron_affinity_eV": 1.64}, "film": {"formula": "YZn", "space_group": "Pm-3m", "lattice_lengths_A": [3.553, 3.553, 3.553], "face": "(110)", "cells_in_the_ending": 1, "outer_planes_before_relaxing": "YZn, YZn at 2.5 Å", "on_the_relaxed_bare_face": "each element's outermost atom lies at a depth of 0.0 Å for Y and 0.2 Å for Zn", "note": "The lattice lengths are the unstrained crystal's, and the bare levels the strained film's.", "bare_work_function_eV": 3.68}, "fit": "6 cells of YZn(110) on 2 of SrCu₂O₂(100), with [1-10] along [001], in 106.6 Å² and 200 atoms; the film is strained by +1.7% and −2.2% in the plane and +0.1% along its normal", "values": {"electron_barrier_eV": 0.94, "hole_barrier_eV": 2.16, "work_of_separation_J_per_m2": 1.87, "shortest_distance_across_A": 2.09, "interface_dipole_eV": 1.11}, "standard_errors": {}, "definitions": {"electron_barrier_eV": "The substrate's conduction edge less the Fermi level.", "hole_barrier_eV": "The Fermi level less the substrate's valence edge.", "work_of_separation_J_per_m2": "The energy to part the interface into two relaxed slabs, with the film still strained.", "shortest_distance_across_A": "The shortest distance between an atom of the substrate and one of the film.", "interface_dipole_eV": "How far joining raises the film's levels against the substrate's, from where a common vacuum level puts them."}, "search": ["the learned potential PET-MAD, with D3's dispersion, relaxed 32 placings, and has a work of separation of 1.98 J/m² for this one", "SrCu₂O₂ ends, before relaxing and in one cell of its face, in Cu, Sr₂Cu₂O₄ at 1.4 Å, Cu₂ at 2.7 Å (the cut goes through a plane of Cu₂, and leaves it partly filled, with Cu)", "YZn ends, before relaxing and in one cell of its face, in YZn, YZn at 2.5 Å"], "other_endings": [], "bonding": "shortest distance across 2.09 Å (Y–O, the film's atom first); contacts within 1.17 times their covalent radii and 0.7 Å of both atoms' shortest: Y–O 4.7 per nm² at 2.09–2.25 Å, Zn–Cu 7.5 per nm² at 2.35–2.82 Å, Y–Cu 5.6 per nm² at 2.67–3.06 Å, Zn–Sr 0.9 per nm² at 3.57 Å, Y–Sr 0.9 per nm² at 3.58 Å", "structure": {"cell_A": [[0.0, 9.833, 0.0], [-10.836, 0.0, 0.0], [0.0, 0.0, 43.2]], "symbols": "Cu Sr Sr Cu Cu O O O O Cu Cu Sr Sr Cu Cu O O O O Cu Cu Sr Sr Cu Cu O O O O Cu Cu Sr Sr Cu Cu O O O O Cu Cu Sr Sr Cu Cu O O O O Cu Cu Sr Sr Cu Cu O O O O Cu Cu Sr Sr Cu Cu O O O O Cu Cu Sr Sr Cu Cu O O O O Cu Cu Sr Sr Cu Cu O O O O Cu Cu Sr Sr Cu Cu O O O O Cu Cu Sr Sr Cu Cu O O O O Cu Cu Sr Sr Cu Cu O O O O Cu Cu Sr Sr Cu Cu O O O O Cu Cu Sr Sr Cu Cu O O O O Cu Y Zn Y Zn Y Zn Y Zn Y Zn Y Zn Y Zn Y Zn Y Zn Y Zn Y Zn Y Zn Y Zn Y Zn Y Zn Y Zn Y Zn Y Zn Y Zn Y Zn Y Zn Y Zn Y Zn Y Zn Y Zn Y Zn Y Zn Y Zn Y Zn Y Zn", "substrate_atoms": 140, "positions_from_the_learned_potential_A": [[-5.42, 0.55, 6.65], [-2.71, 2.34, 7.23], [-5.42, 4.89, 7.21], [-4.05, 8.48, 7.17], [-1.37, 8.47, 7.18], [-5.42, 2.39, 7.1], [-2.71, 4.7, 7.24], [-2.71, 9.7, 7.35], [-0.0, 7.28, 7.35], [-2.71, 5.97, 8.52], [-10.84, 1.54, 8.81], [-5.42, 7.35, 9.9], [-2.71, 9.76, 9.92], [-1.36, 3.64, 9.9], [-4.06, 3.64, 9.9], [-2.71, 7.28, 9.84], [-0.0, 0.03, 9.95], [-5.42, 4.89, 9.93], [-2.71, 2.39, 9.91], [-10.84, 1.19, 11.34], [-2.71, 6.1, 11.24], [-2.71, 2.46, 12.64], [-0.0, 4.92, 12.64], [-4.06, 8.6, 12.64], [-1.35, 8.6, 12.64], [-5.42, 2.47, 12.64], [-2.71, 4.9, 12.64], [-2.71, 0.01, 12.64], [-0.0, 7.36, 12.64], [-2.71, 6.15, 13.99], [-5.42, 1.23, 13.99], [-5.42, 7.37, 15.35], [-2.71, 0.0, 15.35], [-1.35, 3.69, 15.35], [-4.06, 3.69, 15.35], [-2.71, 7.39, 15.35], [-0.0, 9.82, 15.35], [-5.42, 4.93, 15.35], [-2.71, 2.44, 15.35], [-5.42, 1.23, 16.7], [-2.71, 6.15, 16.7], [-2.71, 2.46, 18.05], [-5.42, 4.92, 18.05], [-4.06, 8.6, 18.05], [-1.35, 8.6, 18.05], [-5.42, 2.47, 18.05], [-2.71, 4.9, 18.06], [-2.71, 0.01, 18.05], [-0.0, 7.36, 18.06], [-2.69, 6.15, 19.39], [-5.44, 1.17, 19.35], [-5.41, 7.43, 20.59], [-2.72, 9.83, 20.73], [-1.35, 3.76, 20.72], [-4.05, 3.71, 20.67], [-2.7, 7.4, 20.75], [-0.01, 0.16, 21.0], [-5.39, 4.98, 20.7], [-2.67, 2.48, 20.68], [-5.45, 1.33, 21.96], [-2.68, 6.14, 22.07], [-2.7, 2.39, 23.25], [-5.17, 4.9, 23.33], [-3.43, 9.75, 24.99], [-1.64, 8.37, 23.56], [-5.47, 2.59, 23.25], [-2.67, 4.81, 23.28], [-2.9, 9.66, 23.15], [-0.08, 7.32, 23.91], [-5.51, 1.4, 24.73], [-0.0, 0.55, 6.65], [-8.13, 2.34, 7.23], [-10.84, 4.89, 7.21], [-9.47, 8.48, 7.17], [-6.79, 8.47, 7.18], [-0.0, 2.39, 7.1], [-8.13, 4.7, 7.24], [-8.13, 9.7, 7.35], [-5.42, 7.28, 7.35], [-8.13, 5.97, 8.52], [-5.42, 1.54, 8.81], [-0.0, 7.35, 9.9], [-8.13, 9.76, 9.92], [-6.77, 3.64, 9.9], [-9.48, 3.64, 9.9], [-8.12, 7.28, 9.84], [-5.42, 0.03, 9.95], [-10.84, 4.89, 9.93], [-8.13, 2.39, 9.91], [-5.42, 1.19, 11.34], [-8.13, 6.1, 11.24], [-8.13, 2.46, 12.64], [-5.42, 4.92, 12.64], [-9.48, 8.6, 12.64], [-6.77, 8.6, 12.64], [-10.84, 2.47, 12.64], [-8.13, 4.9, 12.64], [-8.13, 0.01, 12.64], [-5.42, 7.36, 12.64], [-8.13, 6.15, 13.99], [0.0, 1.23, 13.99], [0.0, 7.37, 15.35], [-8.13, 0.0, 15.35], [-6.77, 3.69, 15.35], [-9.48, 3.69, 15.35], [-8.13, 7.39, 15.35], [-5.42, 9.82, 15.35], [-10.84, 4.93, 15.35], [-8.13, 2.44, 15.35], [0.0, 1.23, 16.7], [-8.13, 6.15, 16.7], [-8.13, 2.46, 18.05], [0.0, 4.92, 18.05], [-9.48, 8.6, 18.05], [-6.77, 8.6, 18.05], [-10.84, 2.47, 18.05], [-8.13, 4.9, 18.06], [-8.13, 0.01, 18.05], [-5.42, 7.36, 18.06], [-8.13, 6.1, 19.45], [-0.0, 1.38, 19.58], [-10.82, 7.5, 20.71], [-8.15, 0.04, 20.83], [-6.79, 3.8, 20.72], [-9.49, 3.82, 20.77], [-8.14, 7.39, 20.78], [-5.47, 9.81, 20.75], [-0.02, 5.04, 20.81], [-8.16, 2.56, 20.76], [-10.82, 1.08, 22.65], [-8.04, 6.27, 22.22], [-8.11, 2.68, 23.34], [-0.19, 4.91, 23.43], [-9.59, 8.73, 23.84], [-7.54, 9.8, 25.0], [-0.06, 2.46, 23.96], [-7.9, 5.26, 23.72], [-8.35, 0.18, 23.26], [-5.49, 6.33, 25.21], [-0.57, 9.83, 25.09], [-3.82, 7.12, 36.55], [-5.62, 9.58, 36.4], [-3.81, 9.58, 34.0], [-5.62, 7.12, 34.11], [-3.81, 7.13, 31.52], [-5.62, 9.58, 31.52], [-3.88, 9.52, 29.12], [-5.6, 7.05, 28.83], [-3.91, 7.14, 26.32], [-5.58, 9.64, 26.53], [-3.82, 2.2, 36.55], [-5.62, 4.66, 36.4], [-3.81, 4.66, 34.0], [-5.62, 2.21, 34.11], [-3.81, 2.21, 31.52], [-5.62, 4.67, 31.52], [-3.8, 4.69, 29.08], [-5.65, 2.13, 29.18], [-3.83, 2.24, 26.82], [-5.59, 4.71, 26.78], [-7.43, 7.12, 36.55], [-9.23, 9.58, 36.4], [-7.43, 9.58, 34.0], [-9.23, 7.12, 34.11], [-7.43, 7.13, 31.52], [-9.23, 9.58, 31.52], [-7.43, 9.4, 28.91], [-9.27, 7.08, 28.56], [-7.56, 6.64, 25.37], [-9.32, 9.54, 26.62], [-7.43, 2.2, 36.55], [-9.23, 4.66, 36.4], [-7.43, 4.66, 34.0], [-9.23, 2.21, 34.11], [-7.43, 2.21, 31.52], [-9.23, 4.67, 31.52], [-7.44, 4.76, 29.05], [-9.3, 2.23, 29.02], [-7.37, 2.25, 26.84], [-9.26, 4.69, 26.76], [-0.2, 7.12, 36.55], [-2.01, 9.58, 36.4], [-0.2, 9.58, 34.0], [-2.0, 7.12, 34.11], [-0.2, 7.13, 31.52], [-2.01, 9.58, 31.52], [-0.13, 9.56, 29.07], [-1.99, 7.17, 28.85], [-0.28, 7.19, 26.17], [-2.03, 9.68, 26.95], [-0.2, 2.2, 36.55], [-2.01, 4.66, 36.4], [-0.2, 4.66, 34.0], [-2.0, 2.21, 34.11], [-0.2, 2.21, 31.52], [-2.01, 4.67, 31.52], [-0.26, 4.68, 29.01], [-1.9, 2.13, 28.98], [-0.12, 2.38, 26.17], [-2.08, 4.69, 26.63]], "relaxed_positions_A": [[-5.42, 0.55, 6.65], [-2.71, 2.34, 7.23], [-5.42, 4.89, 7.21], [-4.05, 8.48, 7.17], [-1.37, 8.47, 7.18], [-5.42, 2.39, 7.1], [-2.71, 4.7, 7.24], [-2.71, 9.7, 7.35], [-0.0, 7.28, 7.35], [-2.71, 5.97, 8.52], [-10.84, 1.54, 8.81], [-5.42, 7.35, 9.9], [-2.71, 9.76, 9.92], [-1.36, 3.64, 9.9], [-4.06, 3.64, 9.9], [-2.71, 7.28, 9.84], [-0.0, 0.03, 9.95], [-5.42, 4.89, 9.93], [-2.71, 2.39, 9.91], [-10.84, 1.19, 11.34], [-2.71, 6.1, 11.24], [-2.71, 2.46, 12.64], [0.0, 4.92, 12.64], [-4.06, 8.6, 12.64], [-1.35, 8.6, 12.64], [-5.42, 2.47, 12.64], [-2.71, 4.9, 12.64], [-2.71, 0.01, 12.64], [0.0, 7.36, 12.64], [-2.71, 6.15, 13.99], [-5.42, 1.23, 13.99], [-5.42, 7.37, 15.35], [-2.71, 0.0, 15.35], [-1.35, 3.69, 15.35], [-4.06, 3.69, 15.35], [-2.71, 7.39, 15.35], [0.0, 9.82, 15.35], [-5.42, 4.93, 15.35], [-2.71, 2.44, 15.35], [-5.42, 1.23, 16.7], [-2.71, 6.15, 16.7], [-2.71, 2.46, 18.05], [-5.42, 4.92, 18.05], [-4.06, 8.6, 18.05], [-1.35, 8.6, 18.05], [-5.42, 2.47, 18.05], [-2.71, 4.9, 18.06], [-2.71, 0.01, 18.05], [0.0, 7.36, 18.06], [-2.69, 6.2, 19.34], [-5.44, 1.19, 19.36], [-5.4, 7.42, 20.66], [-2.69, 9.85, 20.71], [-1.34, 3.75, 20.71], [-4.04, 3.71, 20.68], [-2.7, 7.43, 20.7], [0.01, 0.16, 20.97], [-5.37, 4.99, 20.71], [-2.67, 2.48, 20.64], [-5.43, 1.32, 21.96], [-2.65, 6.1, 21.94], [-2.67, 2.33, 23.25], [-5.07, 4.92, 23.42], [-3.38, 9.72, 24.96], [-1.62, 8.36, 23.52], [-5.4, 2.57, 23.25], [-2.61, 4.72, 23.08], [-2.87, 9.64, 23.09], [-0.11, 7.28, 23.89], [-5.51, 1.31, 24.67], [-0.0, 0.55, 6.65], [-8.13, 2.34, 7.23], [-10.84, 4.89, 7.21], [-9.47, 8.48, 7.17], [-6.79, 8.47, 7.18], [-0.0, 2.39, 7.1], [-8.13, 4.7, 7.24], [-8.13, 9.7, 7.35], [-5.42, 7.28, 7.35], [-8.13, 5.97, 8.52], [-5.42, 1.54, 8.81], [-0.0, 7.35, 9.9], [-8.13, 9.76, 9.92], [-6.77, 3.64, 9.9], [-9.48, 3.64, 9.9], [-8.12, 7.28, 9.84], [-5.42, 0.03, 9.95], [-10.84, 4.89, 9.93], [-8.13, 2.39, 9.91], [-5.42, 1.19, 11.34], [-8.13, 6.1, 11.24], [-8.13, 2.46, 12.64], [-5.42, 4.92, 12.64], [-9.48, 8.6, 12.64], [-6.77, 8.6, 12.64], [-10.84, 2.47, 12.64], [-8.13, 4.9, 12.64], [-8.13, 0.01, 12.64], [-5.42, 7.36, 12.64], [-8.13, 6.15, 13.99], [0.0, 1.23, 13.99], [0.0, 7.37, 15.35], [-8.13, 0.0, 15.35], [-6.77, 3.69, 15.35], [-9.48, 3.69, 15.35], [-8.13, 7.39, 15.35], [-5.42, 9.82, 15.35], [-10.84, 4.93, 15.35], [-8.13, 2.44, 15.35], [0.0, 1.23, 16.7], [-8.13, 6.15, 16.7], [-8.13, 2.46, 18.05], [0.0, 4.92, 18.05], [-9.48, 8.6, 18.05], [-6.77, 8.6, 18.05], [-10.84, 2.47, 18.05], [-8.13, 4.9, 18.06], [-8.13, 0.01, 18.05], [-5.42, 7.36, 18.06], [-8.14, 6.13, 19.43], [0.01, 1.37, 19.56], [-10.8, 7.5, 20.76], [-8.15, 0.05, 20.86], [-6.76, 3.8, 20.74], [-9.48, 3.81, 20.77], [-8.16, 7.4, 20.77], [-5.48, 9.81, 20.73], [-0.0, 5.03, 20.79], [-8.14, 2.57, 20.77], [-10.79, 1.11, 22.61], [-8.0, 6.27, 22.2], [-8.08, 2.71, 23.36], [-0.22, 4.87, 23.41], [-9.61, 8.72, 23.9], [-7.6, 9.83, 25.0], [-0.07, 2.42, 23.97], [-7.73, 5.24, 23.65], [-8.43, 0.22, 23.26], [-5.44, 6.81, 24.87], [-0.64, 9.8, 25.16], [-3.85, 7.12, 36.61], [-5.65, 9.58, 36.46], [-3.84, 9.58, 34.06], [-5.65, 7.13, 34.17], [-3.84, 7.13, 31.58], [-5.65, 9.59, 31.58], [-3.94, 9.55, 29.18], [-5.65, 7.04, 28.86], [-4.0, 7.1, 26.36], [-5.62, 9.66, 26.56], [-3.85, 2.21, 36.61], [-5.65, 4.66, 36.46], [-3.84, 4.67, 34.06], [-5.65, 2.21, 34.17], [-3.84, 2.21, 31.58], [-5.65, 4.67, 31.58], [-3.8, 4.69, 29.15], [-5.68, 2.25, 29.16], [-3.83, 2.19, 26.8], [-5.62, 4.59, 26.93], [-7.46, 7.12, 36.61], [-9.26, 9.58, 36.46], [-7.46, 9.58, 34.06], [-9.26, 7.13, 34.17], [-7.46, 7.13, 31.58], [-9.26, 9.59, 31.58], [-7.47, 9.42, 28.92], [-9.32, 7.1, 28.55], [-7.46, 6.57, 25.34], [-9.36, 9.47, 26.61], [-7.46, 2.21, 36.61], [-9.26, 4.66, 36.46], [-7.46, 4.67, 34.06], [-9.26, 2.21, 34.17], [-7.46, 2.21, 31.58], [-9.26, 4.67, 31.58], [-7.51, 4.78, 29.13], [-9.35, 2.27, 29.06], [-7.43, 2.25, 26.86], [-9.29, 4.69, 26.78], [-0.23, 7.12, 36.61], [-2.04, 9.58, 36.46], [-0.23, 9.58, 34.06], [-2.03, 7.13, 34.17], [-0.23, 7.13, 31.58], [-2.04, 9.59, 31.58], [-0.17, 9.59, 29.11], [-2.02, 7.19, 28.81], [-0.29, 7.13, 26.13], [-2.11, 9.58, 26.99], [-0.23, 2.21, 36.61], [-2.04, 4.66, 36.46], [-0.23, 4.67, 34.06], [-2.03, 2.21, 34.17], [-0.23, 2.21, 31.58], [-2.04, 4.67, 31.58], [-0.29, 4.68, 29.08], [-1.93, 2.13, 29.01], [-0.14, 2.39, 26.16], [-2.12, 4.67, 26.66]], "largest_force_eV_per_A": 0.057}, "notes_on_the_results": {"warnings": ["SrCu₂O₂'s bare levels, and so the dipole, are those of its partly filled plane, and may be far from a real surface's. So may the line-up, where the crystals hardly bond.", "The joined cell has rearranged, moving an atom of Cu in SrCu₂O₂ by 2.1 Å and an atom of Y in YZn by 1.3 Å, and another search could end elsewhere.", "The crystals have begun to react or mix, and the values include that. These atoms have lost at least half of their shortest bonds to their own crystal, and are bonded to the other: 3 Cu of SrCu₂O₂ (from O to Zn) and 2 O of SrCu₂O₂ (from Cu to Y)."]}, "run_times": ["structure search with the learned potential PET-MAD and D3 (200 atoms): 410 s on 16 vCPUs (AMD EPYC).", "r²SCAN+rVV10 potentials and edges of a bulk crystal in our DFT code (10 atoms): 8 s on 16 vCPUs (Intel Xeon).", "HSE06 band edges of a bulk crystal in our DFT code (10 atoms): 11 s on 16 vCPUs (AMD EPYC).", "r²SCAN+rVV10 relaxation of a slab in our DFT code, 3 runs (60 to 200 atoms): 33 to 713 s each on 16 vCPUs (AMD EPYC, Intel Xeon).", "r²SCAN+rVV10 single point of a slab in our DFT code (200 atoms): 382 s on 60 vCPUs (AMD EPYC).", "r²SCAN+rVV10 single point of a slab in our DFT code, 2 runs (60 to 140 atoms): 50 to 312 s each on 16 vCPUs (AMD EPYC, Intel Xeon)."]}